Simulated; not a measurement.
{"reaction": "SnH2Cl2 + BH3 → SnH3Cl + BH2Cl", "what": "Exchange of ligands in the gas: Cl on Sn changes places with H on the B of BH3.", "about": "One reaction of two uncharged molecules in the gas. The first is a precursor for atomic layer or chemical vapour deposition, a fragment of one or the product of its earlier exchanges, and the other a co-reactant, etchant, by-product or radical that it may meet. Such reactions run where doses overlap, and are only analogues of those on a surface. The reaction was listed by rule, so the same pair may react faster in another way, and its molecules may never have been made. Each is taken as a monomer, though some, such as BH3 and many of Al's, dimerise. Formulas show which atoms are joined, and no multiple bonds.", "method": {"program": "PySCF 2.15.1, in Gaussian basis sets with density fitting. Elements beyond Kr have scalar-relativistic core potentials, and lighter ones no relativity.", "search": "The learned potential OrbMol-v2 searched each molecule's shapes, conformers and spins. It sought the path from random guesses with the bonds half made, and by drawing the free molecules together, and followed each saddle down on both sides. Isomers of one complex are taken to interconvert freely.", "structures": "The lowest few forms of each molecule and the lowest path's saddles were relaxed in ωB97X-D3(BJ), in def2-TZVP with def2-SVP on C and H. So were that path's intermediates, and the reactants' complex and the deepest one where the potential binds them by over 34 kJ/mol, in one whole spin. That functional also gave the harmonic vibrations (by finite differences), the dipoles, the Mayer bond orders and the Hirshfeld charges, whose free atoms are spherical, spin-restricted Hartree–Fock ones.", "energies": "Single points on those structures in def2-TZVPD, with no counterpoise correction. ωB97M-V is the main method, and each molecule has the spin that is lowest in it. Open shells are unrestricted, and so is a singlet saddle, pair's complex or molecule with a partly filled d shell, where ωB97X-D3(BJ) finds that lower. Those states were tested for stability only in that functional, from which the others start. The d⁰ molecules of Cr, Ru and Os were tested too, unless a doubt says otherwise, but are taken as open shells only where all four functionals prefer that by 8 kJ/mol or more, since exact exchange favours it. Other singlet molecules are restricted and untested. r²SCAN has no exact exchange, and usually puts barriers too low. Spin–orbit coupling is left out, but for the levels of free O, OH and halogen atoms, which are from separate first-order PBE0 runs in our DFT code.", "CCSD(T)": "On restricted Hartree–Fock orbitals with a frozen core, in def2-TZVPP, plus MP2's change on going to def2-QZVPP. It isn't extrapolated to a complete basis. Transition metals' outer s and p shells, and the d shells of Ga to Br and In to I, are correlated in these valence bases with no counterpoise correction, which overbinds their saddles and complexes (by up to 26 kJ/mol, or 39%, in a few tests in MP2).", "thermal_terms": "Ideal gases at 1 bar, of rigid rotors with unscaled harmonic vibrations, each in one conformer. The entropy of modes under about 100 cm⁻¹ is damped by Grimme's formula. All the methods share these terms.", "rates": "Transition-state theory from the free reactants over each saddle, with Eckart's tunnelling. That is in series with their meeting, as hard spheres 5 Å across, and with the products' parting, by detailed balance with such a meeting (or for a single product, with its falling apart at kT/h). They're forward rates, in the limit of high pressure, with any complex in a steady state. An error of 10 kJ/mol changes one eightfold at 300 °C. The shared entropies' error can be tenfold too, and isn't in the spread."}, "known_errors": ["Against measurements on small molecules, ωB97M-V missed three of our five marks. Its reaction enthalpies are off by 7 kJ/mol on average (8%) in 27 cases with no transition metal, which passed, and by 20 (24%) in 14 with one, which missed. Its 16 rates of abstraction are off threefold on average, which passed. Its 12 other rates are off twentyfold, and their changes between like cases by 106%, which missed. The worst are its only two of transition metals: Ti(NMe2)4 with NH3 is ten million times too slow, for no known reason, and Fe(CO)4 with H2, which changes spin, 20,000 times too fast. Its 20 activation energies are off by 7 kJ/mol (42%), which missed. In that order CCSD(T), which lacks that Ti case, is off by 6%, 16%, elevenfold, eightfold and 21%. Four more cases have no calculated rate. Nearly all the rates are of silanes and germanes, and none is of Mo, W, Ru, Rh or Ir, nor of an exchange between centres, a silylation, an addition to an oxo or a transfer of O.", "In 47 random cases with a rate, most of them small, a separate search from other random starts gave one over ten times higher in 1 (2%), by 300,000 times, and over ten times lower in 2.", "DFT refines only the potential's lowest saddle for a stage, unless that fails. "], "molecules": {"SnH2Cl2": {"spin": "singlet", "reacting_bonds": ["Sn–Cl 2.31 Å, order 0.98"], "charges_e": ["Sn +0.52"], "dipole_D": 2.67, "symmetry_number": 2}, "BH3": {"spin": "singlet", "reacting_bonds": ["B–H 1.20 Å, order 0.98"], "charges_e": ["B +0.18"], "dipole_D": 0.0, "symmetry_number": 6}, "SnH3Cl": {"spin": "singlet", "reacting_bonds": ["Sn–H 1.70 Å, order 0.94"], "charges_e": ["Sn +0.45"], "dipole_D": 2.55, "symmetry_number": 3}, "BH2Cl": {"spin": "singlet", "reacting_bonds": ["B–Cl 1.74 Å, order 1.32"], "charges_e": ["B +0.17"], "dipole_D": 0.64, "symmetry_number": 2}}, "reaction_enthalpy_at_298_K_kJ_mol": {"ωB97M-V": -16.3, "PW6B95-D3(BJ)": -16.8, "PBE0-D3(BJ)": -18.9, "r²SCAN-D4": -17.4, "CCSD(T)": -12.9, "range": "6.0 kJ/mol, 36% of their mean size", "signs": "agree"}, "of_which_zero_point_kJ_mol": 0.6, "reaction_entropy_at_298_K_J_mol_K": 8.5, "ωB97M-V_reaction_free_energy_at_1_bar_kJ_mol": {"100 °C": -19.6, "200 °C": -20.4, "300 °C": -21.3, "400 °C": -22.1}, "paths": [{"whole_spin": "singlet", "tries": 192, "path": "The lowest found. A lower one may exist.", "stages": [{"saddle_between": "the reactants' complex and the products' complex, by descents in DFT", "imaginary_mode_cm-1": "119i", "enthalpy_over_the_free_reactants_at_298_K_kJ_mol": {"ωB97M-V": 0.8, "PW6B95-D3(BJ)": -10.2, "PBE0-D3(BJ)": -16.2, "r²SCAN-D4": -14.6, "CCSD(T)": 1.4, "range": "17.6 kJ/mol, 204% of their mean size", "signs": "too near zero to tell"}, "of_which_zero_point_kJ_mol": 12.4, "entropy_at_298_K_J_mol_K": -144.4, "parting": ["Sn–Cl 2.49 Å, order 0.57", "B–H 1.25 Å, order 0.68"], "forming": ["Sn–H 2.05 Å, order 0.27", "B–Cl 2.01 Å, order 0.68"], "other_bonds_between_the_two": ["Sn–B 2.73 Å, order 0.16"], "charge_on_the_first_reactants_atoms_e": 0.21, "structure_Å": "Sn 0.00 0.00 0.00; Cl -0.55 2.24 0.28; Cl 1.32 -1.17 -1.76; H -1.35 -0.99 0.18; H 1.31 -0.12 1.07; B -0.19 -0.24 -2.71; H 0.29 0.34 -3.64; H -0.57 0.60 -1.88; H -1.03 -1.08 -2.89"}], "lowest_complexes_found": [{"what": "the reactants' complex", "enthalpy_over_the_free_reactants_at_298_K_kJ_mol": {"ωB97M-V": -48.1, "PW6B95-D3(BJ)": -60.8, "PBE0-D3(BJ)": -70.4, "r²SCAN-D4": -70.3, "range": "22.3 kJ/mol, 36% of their mean size", "signs": "agree"}, "entropy_at_298_K_J_mol_K": -125.8, "parting": ["Sn–Cl 2.29 Å, order 1.02", "B–H 1.24 Å, order 0.71"], "forming": ["Sn–H 2.11 Å, order 0.23", "B–Cl 3.75 Å, order 0.00"], "other_bonds_between_the_two": ["Sn–B 2.34 Å, order 0.40", "H–B 1.29 Å, order 0.56"], "charge_on_the_first_reactants_atoms_e": 0.19}]}], "rates": {"°C": [100, 200, 300, 400], "log10_rate_constant_cm3_per_molecule_and_s": {"ωB97M-V": [-14.1, -13.9, -13.7, -13.6], "PW6B95-D3(BJ)": [-12.5, -12.7, -12.7, -12.8], "PBE0-D3(BJ)": [-11.7, -12.0, -12.2, -12.3], "r²SCAN-D4": [-11.9, -12.2, -12.3, -12.4], "CCSD(T)": [-14.2, -14.0, -13.8, -13.7], "range": [2.5, 2.0, 1.6, 1.4]}, "ωB97M-V_log10_chance_per_collision": [-4.9, -4.7, -4.6, -4.5], "ωB97M-V_limited_at_300_°C_by": "a saddle", "ωB97M-V_tunnelling_factor_at_the_highest_saddle": [1.0, 1.0, 1.0, 1.0]}, "doubts": ["Some of these results are doubtful; see the notes after them."], "notes_on_the_results": {"doubts": ["Its highest saddle lies below the free reactants in electronic energy, where transition-state theory overstates the rate. No barrier was sought on the way into the complex before it."]}, "run_times": ["search over shapes, conformers and spins, with the learned potential OrbMol-v2, 4 runs (4 to 5 atoms): 12 to 18 s each on 4 vCPUs (AMD EPYC).", "ωB97X-D3(BJ) relaxations and vibrations, and single points in four functionals, in PySCF, 4 runs (4 to 5 atoms): 14 to 122 s each on 4 vCPUs (AMD EPYC).", "search for a reaction's path, with the learned potential OrbMol-v2, 2 runs (9 atoms): 176 to 286 s each on 16 vCPUs (AMD EPYC).", "ωB97X-D3(BJ) saddle search and vibrations, and single points in four functionals, in PySCF (9 atoms): 333 s on 8 vCPUs (AMD EPYC).", "ωB97X-D3(BJ) relaxation of a complex, its vibrations, and single points in four functionals, in PySCF (9 atoms): 238 s on 8 vCPUs (AMD EPYC).", "CCSD(T) in a triple-zeta basis, and MP2 in that and a quadruple-zeta one, in PySCF (9 atoms): 440 s on 8 vCPUs (AMD EPYC).", "CCSD(T) in a triple-zeta basis, and MP2 in that and a quadruple-zeta one, in PySCF, 4 runs (4 to 5 atoms): 5 to 123 s each on 4 vCPUs (AMD EPYC)."]}